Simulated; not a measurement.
{"formula": "SrCa2Si3O9", "space_group": "P-1", "property": "effective masses", "method": {"name": "r²SCAN without spin–orbit coupling or phonons, as the bare bands' conductivity masses, averaged over each edge's carriers at 300 K", "program": "The DFT code and BoltzTraP2 26.3.1", "known_error": "We have no test on bands as narrow as its holes', whose masses depend strongly on the functional, and whose real carriers often hop as small polarons, while in our tests the electrons' masses of 12 semiconductors were 8% off HSE06's."}, "notes": ["A carrier's mass is the harmonic mean over directions.", "The distance to the next band is the least at one k-point, among the states within 0.1 eV of the edge.", "Values are capped at 50 mₑ. A heavier mass is only rough, and the interpolation's noise can make it far too light.", "The remaining notes are on the crystal's structure and ground state.", "The gap in r²SCAN is typically 20 to 30% too narrow, by our tests."], "structure": {"cell": {"a": 6.666, "b": 6.673, "c": 9.422, "alpha": 83.03, "beta": 70.14, "gamma": 77.1}, "sites": [["Sr", "2i", 0.1993, 0.0722, 0.1471], ["Ca", "2i", 0.2593, 0.7313, 0.5048], ["Ca", "2i", 0.4387, 0.5647, 0.8302], ["Si", "2i", 0.0159, 0.5566, 0.1963], ["Si", "2i", 0.2185, 0.2298, 0.5177], ["Si", "2i", 0.3457, 0.0959, 0.786], ["O", "2i", 0.007, 0.6428, 0.3583], ["O", "2i", 0.103, 0.2322, 0.8823], ["O", "2i", 0.1262, 0.6205, 0.7648], ["O", "2i", 0.142, 0.1235, 0.4086], ["O", "2i", 0.2592, 0.4767, 0.0918], ["O", "2i", 0.3049, 0.0412, 0.6322], ["O", "2i", 0.3952, 0.8999, 0.8927], ["O", "2i", 0.3944, 0.3729, 0.4435], ["O", "2i", 0.4697, 0.7695, 0.2521]], "relaxed_in": "r²SCAN", "starting_structure": "a guess, made by putting other elements into another crystal's structure, and relaxing or resizing it with learned potentials"}, "values": {"electron_mass_mₑ": 0.47, "electron_masses_by_direction_mₑ": {"at 2° from [110]": 0.45, "at 20° from [1−10]": 0.48, "at 20° from the normal to the ab plane": 0.49}, "electron_density_of_states_mass_mₑ": 0.47, "effective_density_of_conduction_states_at_300_K_per_cm3": 8e+18, "conduction_bottom_at": "Γ", "distance_to_the_next_conduction_band_eV": 1.44, "hole_mass_mₑ": 3.2, "hole_masses_by_direction_mₑ": {"along [110]": 1.1, "at 14° from [1−1−1]": 45, "at 12° from [1−11]": "over 50"}, "hole_density_of_states_mass_mₑ": 8.1, "effective_density_of_valence_states_at_300_K_per_cm3": 5.8e+20, "valence_top_at": "Γ", "distance_to_the_next_valence_band_eV": 0.28}, "ground_state": {"method": "r²SCAN", "program": "dft", "energy_above_hull_meV_per_atom": 2, "magnetic_order": "none"}, "notes_on_the_results": {"notes": ["Holes, whose edge lies at Γ: 1.11 mₑ along [110], 45.3 at 14° from [1−1−1] and 81 at 12° from [1−11], with a harmonic mean of 3.20. Their density-of-states mass, with all bands and valleys, is 8.12 mₑ. At the edge's own wavevector, the next band lies 0.43 eV lower. Among the states within 0.1 eV of the edge, that vertical distance falls to about 0.28 eV."]}, "run_times": {"this_property": ["r²SCAN single point with band energies, 5 runs (30 atoms, 32 k-points): from 11 s (bands at 74 k-points) to 50 s (bands at 320 k-points) on 16 vCPUs (AMD EPYC), summing to 2.7 min.", "BoltzTraP2, band interpolation and Boltzmann transport (30 atoms, 4 bands, 597 irreducible k-points): 5 s on 4 vCPUs (Intel Xeon).", "Together these used 44 vCPU-minutes."]}}